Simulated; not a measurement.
{"formula": "ZrPd2Pt5", "space_group": "I4/mmm", "property": "plasma frequency and Fermi velocity", "method": {"name": "r²SCAN", "program": "The DFT code and BoltzTraP2 26.3.1", "known_error": "In our tests on 28 metals, its plasma frequencies missed the measured ones by 13% in the median and were mostly too high, most of all in the magnets Fe and FeSn, at 1.7 and 2.6 times the measured."}, "notes": ["BoltzTraP2 interpolated the bands from 2669 irreducible k-points. The sums over the Fermi surface are at 300 K, without spin–orbit coupling. The plasma frequency is Drude's, unscreened. All electrons are taken to have one mean free path λ, which isn't calculated. Correlations that make electrons heavier are left out."], "values": {"plasma_frequency_eV": 3.89, "rms_fermi_velocity_1e5_m_per_s": 2.85, "resistivity_times_mean_free_path_1e-16_ohm_m2": 12.2, "lowest_plasma_frequency_eV": 2.82, "highest_plasma_frequency_eV": 4.33, "resistivity_times_mean_free_path_along_best_axis_1e-16_ohm_m2": 10.2, "resistivity_times_mean_free_path_along_worst_axis_1e-16_ohm_m2": 20.4}, "structure": {"cell": {"a": 3.989, "c": 15.823}, "sites": [["Zr", "2a", 0, 0, 0], ["Pd", "4e", 0, 0, 0.2535], ["Pt", "2b", 0, 0, 0.5], ["Pt", "8g", 0, 0.5, 0.1245]], "relaxed_in": "r²SCAN", "starting_structure": "a guess, made by putting other elements into another crystal's structure, and relaxing or resizing it with learned potentials"}, "ground_state": {"method": "r²SCAN", "program": "dft", "energy_above_hull_meV_per_atom": 0, "magnetic_order": "none"}, "notes_on_the_results": {"notes": ["The plasma frequency is 4.33 eV in the ab plane and 2.82 along c, with a root mean square of 3.89. On their own k-mesh, these sums have 1.12 states per eV and atom at the Fermi level.", "The resistivity times λ is 10.2 × 10⁻¹⁶ Ω m² in the ab plane and 20.4 along c, with a harmonic mean of 12.2."]}, "run_times": {"this_property": ["r²SCAN single point with band energies, 2 runs (8 atoms, 400 k-points): 16 s (bands at 65 k-points) and 24 s (bands at 161 k-points) on 4 vCPUs (AMD EPYC).", "r²SCAN single point with band energies, 9 runs (8 atoms, 400 k-points): from 10 s (bands at 320 k-points) to 20 s (bands at 1,066 k-points) on 16 vCPUs (AMD EPYC), summing to 2.3 min.", "BoltzTraP2, band interpolation and Boltzmann transport, 5 runs (8 atoms, 9 bands): from 3 s (65 irreducible k-points) to 55 s (2,669 irreducible k-points) on 4 vCPUs (AMD EPYC), summing to 78 s.", "Together these used 44 vCPU-minutes."]}}